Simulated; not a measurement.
{"property": "segregation of a dopant, solute or vacancy to a planar fault", "host": "Al3Sc", "host_structure": "L1₂", "fault": "antiphase boundary on (1 1 1), with a shift of 1/2[1 -1 0]", "guest": "Ta on a site of Al", "series": ["Guests on sites of Al at the antiphase boundary on (1 1 1), with a shift of 1/2[1 -1 0] in L1₂ Al3Sc"], "definition": "A segregation energy is that of the cell with the guest at a site, less that with it at the reference, 10.6 Å from the fault's middle. A negative one means that the fault binds the guest.", "method": "r²SCAN in VASP 6.6.1, with plane waves and PAW, in a fixed periodic cell of 120 sites, in which the faults lie 24 Å apart and the guest 10.0 Å from its images. The learned potential PET-MAD, which knows no charge, relaxed 15 starts, with the guest or its neighbours pushed off each site. r²SCAN relaxed every atom, from each ideal site, with no shake to break a start's symmetry. It took the PAW files Sc_sv, Al and Ta_sv_GW, and our own optimiser moved the atoms. Any Bader charges are critic2's, on VASP's grid, and any moments are within the PAW spheres. The plane waves had a cutoff of 360 eV, with Gaussian smearing of 0.2 eV, and energies are taken to zero width. It was relaxed on 3×3×1 k-points, and its energy is on 7×7×2. Each final structure was run with and without spin, on the coarser mesh, and the lower state kept. PBEsol and RPBE repeated the main sites as single points on r²SCAN's structures, at 360 and 360 eV. The structures were scaled by 0.997 for PBEsol and 1.012 for RPBE, which brings the pure host to that functional's own volume. There is no spin–orbit coupling, and no vibration or temperature. Neighbours are listed out to 3.52 Å, or to 1.22 times the nearest one's distance if that is more. The clean fault's and the perfect crystal's values are from smaller cells, with their own meshes and cutoffs.", "known_errors": "These segregation energies haven't been checked against measurements. Wider or longer cells, or denser k-meshes, moved the energies of ten substitutional solutes in nonmagnetic elemental metals by 0.005 eV (5%) on average, and at most by 0.02. Larger cells weren't tried in compounds. A search with three times the starts and no symmetry changed one of 13 cases drawn at random, none of them an interstitial, by over 0.01 eV. That was Ni in TiN, by 0.06, which can leave its site in several directions. A metal's expansion is an estimate, corrected by the finer mesh's stress and a guessed stiffness, and can differ by 0.05 Å from its relaxed structure's. Any checks and tests that are quoted were made in another program, our DFT code, on like cells. On six nonmagnetic solutes in metals, the two programs' segregation energies differed on average by 0.005 eV (6%) in r²SCAN, and 0.006 (9%) in PBEsol and RPBE.", "segregation_energy_on_the_site_nearest_the_fault's_middle_eV": {"r2SCAN": -0.196, "PBEsol": -0.174, "RPBE": -0.155}, "agreement": "The methods agree on the sign. They span 0.041, or 23% of their mean size.", "lowest_site_near_the_fault": {"height_ang": -1.1, "segregation_energy_eV": {"r2SCAN": -1.44, "PBEsol": -1.291, "RPBE": -1.21}}, "sites": [{"height_ang": -1.05, "segregation_energy_eV": {"r2SCAN": -0.196, "PBEsol": -0.174, "RPBE": -0.155}, "r2SCAN": {"without_the_guest": {"neighbours_ang": "1 Al at 2.795, 2 Al at 2.882, 1 Sc at 2.892, 2 Al at 2.897, 1 Sc at 2.900, 1 Al at 2.917, 1 Al at 2.965, 1 Sc at 2.984, 1 Al at 2.989, 1 Sc at 3.034"}, "neighbours_ang": "1 Al at 2.797, 1 Al at 2.825, 1 Al at 2.834, 2 Al at 2.845, 1 Al at 2.882, 1 Sc at 2.901, 1 Al at 2.922, 1 Al at 2.933, 1 Sc at 2.940, 2 Sc at 2.995", "move_off_the_site_ang": 0.07, "bader_charge_e": -0.8, "segregation_on_the_coarser_mesh_eV": -0.245}}, {"height_ang": -1.1, "segregation_energy_eV": {"r2SCAN": -1.44, "PBEsol": -1.291, "RPBE": -1.21}, "r2SCAN": {"without_the_guest": {"neighbours_ang": "1 Al at 2.862, 2 Al at 2.881, 2 Sc at 2.893, 2 Al at 2.898, 2 Al at 2.917, 1 Sc at 2.929, 2 Al at 2.946"}, "neighbours_ang": "1 Al at 2.727, 2 Al at 2.753, 2 Al at 2.847, 2 Al at 2.858, 2 Sc at 2.968, 2 Al at 3.049, 1 Sc at 3.093", "move_off_the_site_ang": 0.25, "bader_charge_e": -0.8, "segregation_on_the_coarser_mesh_eV": -1.484}}, {"height_ang": -3.53, "segregation_energy_eV": {"r2SCAN": 0.11}, "r2SCAN": {"without_the_guest": {"neighbours_ang": "1 Sc at 2.831, 1 Al at 2.870, 1 Al at 2.880, 3 Sc at 2.888, 2 Al at 2.897, 1 Al at 2.904, 1 Al at 2.909, 1 Al at 2.946, 1 Al at 2.965"}, "neighbours_ang": "2 Al at 2.813, 1 Al at 2.839, 1 Al at 2.854, 2 Al at 2.861, 1 Al at 2.870, 1 Al at 2.875, 1 Sc at 2.878, 1 Sc at 2.931, 2 Sc at 2.954", "move_off_the_site_ang": 0.07, "bader_charge_e": -0.7, "moment_muB": 0.14, "segregation_on_the_coarser_mesh_eV": 0.097}}, {"height_ang": -10.62, "role": "the reference", "stands_at_eV": 0.0, "r2SCAN": {"without_the_guest": {"neighbours_ang": "1 Sc at 2.883, 5 Al at 2.890, 3 Sc at 2.890, 3 Al at 2.895"}, "neighbours_ang": "4 Al at 2.820, 3 Al at 2.830, 1 Al at 2.836, 3 Sc at 2.948, 1 Sc at 2.952", "move_off_the_site_ang": 0.0, "bader_charge_e": -0.7}}, {"height_ang": -10.62, "segregation_energy_eV": {"r2SCAN": 0.013}, "r2SCAN": {"without_the_guest": {"neighbours_ang": "1 Sc at 2.883, 4 Al at 2.889, 3 Sc at 2.889, 4 Al at 2.894"}, "neighbours_ang": "2 Al at 2.819, 2 Al at 2.824, 4 Al at 2.831, 1 Sc at 2.942, 3 Sc at 2.948", "move_off_the_site_ang": 0.0, "bader_charge_e": -0.7, "segregation_on_the_coarser_mesh_eV": -0.015}}], "relaxation_volume_at_the_reference_from_the_cell's_pressure_r2SCAN_ang3": 5.9, "clean_fault_r2SCAN": {"energy_mJ_per_m2": 604, "expansion_along_the_normal_ang": 0.19, "volume_for_each_site_ang3": 17.21}, "perfect_crystal_r2SCAN": {"space_group": "Pm-3m (221)", "unstrained_cell_to_which_the_indices_refer": {"a_ang": 4.086, "b_ang": 4.086, "c_ang": 4.086, "alpha": 90.0, "beta": 90.0, "gamma": 90.0}, "bulk_modulus_at_fixed_shape_and_sites_GPa": 94}, "structures_r2SCAN": {"about": "The atoms are those nearest the guest, in Å from it, with z along the fault's normal.", "cell_ang": [[8.668, -5.004, 0.0], [0.0, 10.009, 0.0], [-1.323, -0.764, 23.809]], "at_a_height_of_-1.05_ang": ["Ta 0.000 0.000 0.000", "Al -1.351 -0.878 2.286", "Al -1.403 2.452 -0.025", "Al 2.831 -0.071 -0.111", "Al 1.484 -0.880 2.260", "Al -2.843 -0.057 -0.062", "Al 1.457 -2.486 -0.017", "Sc 1.483 2.486 -0.203", "Al 1.435 0.737 -2.437", "Al 0.054 -1.679 -2.405", "Sc -1.430 -2.563 -0.166", "Sc 0.079 1.658 2.493", "Sc -1.460 0.792 -2.493", "Al -2.798 1.653 2.280", "Al 0.097 -3.357 2.314", "Al 2.961 1.636 2.290", "Al -0.003 3.287 -2.490", "Al -2.887 -1.731 -2.480", "Al 2.894 -1.731 -2.486", "Al -4.218 -0.877 2.349", "Al -1.379 4.154 2.305", "Sc -4.316 2.455 -0.218", "Al 0.029 4.972 -0.032", "Al -1.344 0.785 4.771", "Al -2.861 3.297 -2.478", "Al 2.910 3.259 -2.495", "Al 1.562 0.789 4.755", "Sc -2.818 -3.383 2.514", "Sc 4.357 0.767 -2.484", "Sc 0.113 -1.712 4.789"], "at_the_reference": ["Ta 0.000 0.000 0.000", "Al 1.420 -2.435 -0.017", "Al -1.417 2.437 0.019", "Al -2.821 0.007 0.021", "Al 2.821 -0.011 -0.017", "Al 0.030 -1.635 -2.307", "Al 1.431 0.790 -2.309", "Al -0.021 1.634 2.313", "Al -1.428 -0.799 2.316", "Sc 1.472 -0.850 2.405", "Sc -1.472 -2.556 0.000", "Sc 1.476 2.553 0.000", "Sc -1.470 0.847 -2.416", "Al 0.009 3.326 -2.367", "Al -2.876 -1.673 -2.366", "Al 2.875 1.671 2.375", "Al -0.010 -3.330 2.375", "Al 2.892 -1.668 -2.364", "Al -2.892 1.667 2.371", "Sc -4.332 2.501 -0.001", "Al -2.883 3.339 -2.359", "Al -4.332 -2.503 0.001", "Al -2.889 -3.319 2.384", "Al 2.896 3.316 -2.381", "Al 0.002 -5.006 0.003", "Al 2.889 -3.340 2.362", "Al 1.428 0.849 4.733", "Al 0.024 1.657 -4.736", "Al -0.014 -1.655 4.738", "Al -1.422 -0.847 -4.738"]}, "run_times": ["r²SCAN relaxation of the perfect crystal, in VASP (4 atoms): 449 s on 16 vCPUs (AMD EPYC).", "a search of a boundary's structures on the learned potential PET-MAD (40 atoms): 44 s on 16 vCPUs (AMD EPYC).", "r²SCAN relaxation of a fault, with single points of it and of the perfect crystal, in VASP (40 atoms): 6,712 s on 32 vCPUs (AMD EPYC).", "a search of a guest's sites and forms on the learned potential PET-MAD (120 atoms): 66 s on 16 vCPUs (AMD EPYC).", "r²SCAN runs of the wide cell without a guest, in VASP, 2 runs (120 atoms): 4,786 to 8,049 s each on 32 vCPUs (AMD EPYC).", "r²SCAN relaxation and single point of a guest at one site, in VASP, 5 runs (120 atoms): 7,806 to 24,101 s each on 32 vCPUs (AMD EPYC).", "PBEsol search for the perfect crystal's volume, in VASP (4 atoms): 79 s on 16 vCPUs (AMD EPYC).", "PBEsol single points on r²SCAN's structures, in VASP, 3 runs (120 atoms): 4,307 to 5,847 s each on 32 vCPUs (AMD EPYC).", "RPBE search for the perfect crystal's volume, in VASP (4 atoms): 104 s on 16 vCPUs (AMD EPYC).", "RPBE single points on r²SCAN's structures, in VASP, 3 runs (120 atoms): 3,020 to 7,590 s each on 32 vCPUs (AMD EPYC, Intel Xeon)."]}